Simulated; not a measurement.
{"material": "Pd2ZrAl", "structure_type": "Heusler", "space_group": "Fm-3m (225)", "method": "Plane-wave PAW DFT in our DFT code, on a perfect, fully ordered crystal. r²SCAN, PBEsol and RPBE each relaxed it at 0 K within its space group, and searched its primitive cell for a lower electronic or magnetic state. Each keeps its own lattice. The main method is r²SCAN, whose lattice and moments any further method takes, with no such search. Spin–orbit coupling is left out unless it's named. The values are thermal means at 295 K over the interpolated bands' Fermi surface, of both spins. ρλ is the resistivity times the mean free path if every state has the same path, and at equal specularity and reflection a lower one usually means that walls and grain boundaries cost less. Its mean is that of the mean conductivity. The ballistic conductance is per area of the named plane. Sheets are counted in the double-zone scheme where the space group sticks bands together. VASP's values are at 0 K, by linear tetrahedra on its own bands. These values have no lab check of their own.", "conventional_cell_by_method": {"r²SCAN": {"a_A": 6.4233}, "PBEsol": {"a_A": 6.3841}, "RPBE": {"a_A": 6.5064}}, "primitive_cell_in_r²SCAN": {"vectors_A": [[0.0, 3.2117, 3.2117], [3.2117, 0.0, 3.2117], [3.2117, 3.2117, 0.0]], "fractional_sites": [["Zr", 0.5, 0.5, 0.5], ["Al", 0.0, 0.0, 0.0], ["Pd", 0.75, 0.75, 0.75], ["Pd", 0.25, 0.25, 0.25]]}, "doubts": ["Some of these results are doubtful; see the notes after them."], "by_method": {"r²SCAN": {"rho_lambda_1e-16_ohm_m2": 11.1, "ballistic_conductance_1e15_S_m2": {"(001)": 0.606, "(110)": 0.671, "(111)": 0.722, "mean over all planes": 0.675}, "area_of_both_spins_per_A2": 27.5, "mean_speed_1e5_m_s": 4.87, "states_per_eV_and_atom": 0.635}, "PBEsol": {"rho_lambda_1e-16_ohm_m2": 10.9, "ballistic_conductance_1e15_S_m2": {"(001)": 0.615, "(110)": 0.683, "(111)": 0.736, "mean over all planes": 0.687}, "area_of_both_spins_per_A2": 28.0, "mean_speed_1e5_m_s": 4.62, "states_per_eV_and_atom": 0.672}, "RPBE": {"rho_lambda_1e-16_ohm_m2": 11.3, "ballistic_conductance_1e15_S_m2": {"(001)": 0.595, "(110)": 0.657, "(111)": 0.707, "mean over all planes": 0.661}, "area_of_both_spins_per_A2": 27.0, "mean_speed_1e5_m_s": 4.5, "states_per_eV_and_atom": 0.704}, "r²SCAN with spin–orbit coupling": {"rho_lambda_1e-16_ohm_m2": 11.3, "ballistic_conductance_1e15_S_m2": {"(001)": 0.597, "(110)": 0.662, "(111)": 0.711, "mean over all planes": 0.665}, "area_of_both_spins_per_A2": 27.1, "mean_speed_1e5_m_s": 4.84, "states_per_eV_and_atom": 0.636}, "LAK": {"rho_lambda_1e-16_ohm_m2": 11.7, "ballistic_conductance_1e15_S_m2": {"(001)": 0.581, "(110)": 0.644, "(111)": 0.687, "mean over all planes": 0.644}, "area_of_both_spins_per_A2": 26.2, "mean_speed_1e5_m_s": 4.62, "states_per_eV_and_atom": 0.644}, "TASK": {"rho_lambda_1e-16_ohm_m2": 10.9, "ballistic_conductance_1e15_S_m2": {"(001)": 0.616, "(110)": 0.686, "(111)": 0.741, "mean over all planes": 0.69}, "area_of_both_spins_per_A2": 28.1, "mean_speed_1e5_m_s": 5.42, "states_per_eV_and_atom": 0.583}, "HSE06": {"rho_lambda_1e-16_ohm_m2": 11.5, "ballistic_conductance_1e15_S_m2": {"(001)": 0.59, "(110)": 0.653, "(111)": 0.698, "mean over all planes": 0.654}, "area_of_both_spins_per_A2": 26.7, "mean_speed_1e5_m_s": 5.63, "states_per_eV_and_atom": 0.534}, "r²SCAN in VASP": {"rho_lambda_1e-16_ohm_m2": 11.2, "ballistic_conductance_1e15_S_m2": {"(001)": 0.6, "(110)": 0.672, "(111)": 0.715, "mean over all planes": 0.67}, "area_of_both_spins_per_A2": 27.3, "mean_speed_1e5_m_s": 4.82, "states_per_eV_and_atom": 0.634}}, "mean_rho_lambda": {"range_across_methods_as_percent_of_their_mean": 7.0, "over_copper's_in_the_same_functional": {"r²SCAN": 1.69, "PBEsol": 1.67, "RPBE": 1.64, "r²SCAN with spin–orbit coupling": 1.71, "LAK": 1.77, "TASK": 1.65, "HSE06": 1.74, "r²SCAN in VASP": 1.71}}, "sheets_in_r²SCAN_at_0_K_with_at_least_1_percent_of_the_area": [{"copies": 1, "form": "open", "percent_of_the_area": 76.0, "mean_speed_1e5_m_s": 4.96}, {"copies": 3, "form": "closed, around electrons", "percent_of_the_area": 13.0, "mean_speed_1e5_m_s": 5.61}, {"copies": 4, "form": "closed, around holes", "percent_of_the_area": 11.0, "mean_speed_1e5_m_s": 3.21}], "percent_of_the_projected_states_within_0.1_eV_of_the_Fermi_level_in_r²SCAN": {"Zr s": 1, "Zr d": 41, "Al s": 1, "Al p": 18, "Pd s": 4, "Pd p": 2, "Pd d": 33}, "notes_on_the_results": {"doubts": ["In r²SCAN, PBEsol, RPBE and r²SCAN with spin–orbit coupling the program warned that its phonons hadn't converged with their meshes.", "Its lattice has imaginary harmonic phonons at 295 K in r²SCAN, PBEsol, RPBE and r²SCAN with spin–orbit coupling, of up to 6.4i meV. Whether the real crystal keeps this structure wasn't calculated."]}, "run_times": ["r²SCAN relaxation of the crystal, with a search for lower electronic states, in our DFT code (4 atoms): 33 s on 32 vCPUs (AMD EPYC).", "PBEsol relaxation of the crystal, with a search for lower electronic states, in our DFT code (4 atoms): 20 s on 32 vCPUs (AMD EPYC).", "RPBE relaxation of the crystal, with a search for lower electronic states, in our DFT code (4 atoms): 36 s on 32 vCPUs (AMD EPYC).", "r²SCAN Fermi surface, in our DFT code (4 atoms): 13 s on 16 vCPUs (AMD EPYC).", "PBEsol Fermi surface, in our DFT code (4 atoms): 8 s on 16 vCPUs (AMD EPYC).", "RPBE Fermi surface, in our DFT code (4 atoms): 8 s on 16 vCPUs (AMD EPYC).", "r²SCAN with spin–orbit coupling Fermi surface, in our DFT code (4 atoms): 56 s on 16 vCPUs (Intel Xeon).", "LAK Fermi surface, in our DFT code (4 atoms): 13 s on 16 vCPUs (AMD EPYC).", "TASK Fermi surface, in our DFT code (4 atoms): 14 s on 16 vCPUs (AMD EPYC).", "HSE06 Fermi surface, in our DFT code (4 atoms): 22 s on 16 vCPUs (AMD EPYC)."]}